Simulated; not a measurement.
{"series": "Ordered monolayers: R–COOH → RCOO* + ½ H₂; bare Ni(111); 3.85 molecules per nm²", "what_changes": "the tail", "about": "These values are gathered from the members' own records, and the series may have further members that aren't given here. A pair of members is compared in the methods that have both. The methods disagree on it if two put it in opposite orders, each by more than any stated margin, and it's otherwise too close to tell if one is within that margin. Signs are counted likewise. A percentage is null where the mean size is within the margin. Agreement between methods doesn't show that they're right.", "quantities": [{"quantity": "the energy of the equation, per molecule, in eV", "methods_and_checks": ["Plane-wave PAW DFT in VASP 6.6.1, at 0 K with no vibrations. rev-vdW-DF2 relaxed the structures, and r²SCAN+rVV10, optB88-vdW and BEEF-vdW are single points on those. These calculations missed our marks against measured monolayers, as their changes of work function are off by 69 to 87%, mostly too negative, and their energies are unchecked. A second, harder search of 55 random layers found a packing over 0.1 eV lower for 3 of them, by up to 0.3 eV (16%). It moved their changes of work function, which depend strongly on the packing, by about 0.14 eV (12%) on average, and by up to 1.6 eV."], "members": [{"member": "R = ethyl", "rev-vdW-DF2": -0.97, "r²SCAN+rVV10": -1.3, "optB88-vdW": -1.13, "BEEF-vdW": -0.67}, {"member": "R = butyl", "rev-vdW-DF2": -1.14, "r²SCAN+rVV10": -1.47, "optB88-vdW": -1.36, "BEEF-vdW": -0.85}, {"member": "R = pentafluorophenyl", "rev-vdW-DF2": -1.35, "r²SCAN+rVV10": -1.76, "optB88-vdW": -1.65, "BEEF-vdW": -1.1}, {"member": "R = phenyl", "note": "A ring has leant over, and binds the metal through its own carbons, so its values are unlike an upright layer's, which in BEEF-vdW is often the lower.", "rev-vdW-DF2": -1.24, "r²SCAN+rVV10": -1.58, "BEEF-vdW": -0.32}, {"member": "R = benzyl", "note": "This layer is overcrowded: in rev-vdW-DF2 that of 3.21 per nm², at -1.68 eV a molecule, is lower even per area.", "rev-vdW-DF2": -1.33, "r²SCAN+rVV10": -1.71, "optB88-vdW": -1.6, "BEEF-vdW": -0.85}, {"member": "R = octyl", "rev-vdW-DF2": -1.47, "r²SCAN+rVV10": -1.78, "optB88-vdW": -1.84, "BEEF-vdW": -1.19}, {"member": "R = 11-aminoundecyl", "rev-vdW-DF2": -1.83, "r²SCAN+rVV10": -2.17, "optB88-vdW": -2.33, "BEEF-vdW": -1.41}, {"member": "R = 11-hydroxyundecyl", "rev-vdW-DF2": -1.81, "r²SCAN+rVV10": -2.15, "optB88-vdW": -2.31, "BEEF-vdW": -1.44}, {"member": "R = undec-10-enyl", "rev-vdW-DF2": -1.7, "r²SCAN+rVV10": -2.03, "optB88-vdW": -2.16, "BEEF-vdW": -1.36}, {"member": "R = undecyl", "rev-vdW-DF2": -1.71, "r²SCAN+rVV10": -2.03, "optB88-vdW": -2.18, "BEEF-vdW": -1.36}, {"member": "R = 12,12,12-trifluorododecyl", "rev-vdW-DF2": -1.76, "r²SCAN+rVV10": -2.15, "optB88-vdW": -2.31, "BEEF-vdW": -1.29}, {"member": "R = biphenyl-4-yl", "rev-vdW-DF2": -1.52, "r²SCAN+rVV10": -1.87, "optB88-vdW": -1.89, "BEEF-vdW": -1.17}, {"member": "R = dodecyl", "rev-vdW-DF2": -1.8, "r²SCAN+rVV10": -2.14, "optB88-vdW": -2.31, "BEEF-vdW": -1.37}, {"member": "R = octadecyl", "rev-vdW-DF2": -2.31, "r²SCAN+rVV10": -2.62, "optB88-vdW": -3.01, "BEEF-vdW": -1.9}]}, {"quantity": "the change of work function, in eV", "methods_and_checks": ["Plane-wave PAW DFT in VASP 6.6.1, at 0 K with no vibrations. rev-vdW-DF2 relaxed the structures, and r²SCAN+rVV10, optB88-vdW and BEEF-vdW are single points on those. These calculations missed our marks against measured monolayers, as their changes of work function are off by 69 to 87%, mostly too negative, and their energies are unchecked. A second, harder search of 55 random layers found a packing over 0.1 eV lower for 3 of them, by up to 0.3 eV (16%). It moved their changes of work function, which depend strongly on the packing, by about 0.14 eV (12%) on average, and by up to 1.6 eV."], "members": [{"member": "R = ethyl", "rev-vdW-DF2": -1.4, "r²SCAN+rVV10": -1.3, "optB88-vdW": -1.36, "BEEF-vdW": -1.22}, {"member": "R = butyl", "rev-vdW-DF2": -1.37, "r²SCAN+rVV10": -1.27, "optB88-vdW": -1.32, "BEEF-vdW": -1.2}, {"member": "R = pentafluorophenyl", "rev-vdW-DF2": 0.08, "r²SCAN+rVV10": 0.14, "optB88-vdW": 0.14, "BEEF-vdW": 0.29}, {"member": "R = phenyl", "note": "A ring has leant over, and binds the metal through its own carbons, so its values are unlike an upright layer's, which in BEEF-vdW is often the lower.", "rev-vdW-DF2": -0.87, "r²SCAN+rVV10": -0.7, "BEEF-vdW": -0.67}, {"member": "R = benzyl", "note": "This layer is overcrowded: in rev-vdW-DF2 that of 3.21 per nm², at -1.68 eV a molecule, is lower even per area.", "rev-vdW-DF2": -1.12, "r²SCAN+rVV10": -1.03, "optB88-vdW": -1.07, "BEEF-vdW": -0.94}, {"member": "R = octyl", "rev-vdW-DF2": -1.39, "r²SCAN+rVV10": -1.31, "optB88-vdW": -1.33, "BEEF-vdW": -1.19}, {"member": "R = 11-aminoundecyl", "rev-vdW-DF2": -1.96, "r²SCAN+rVV10": -1.87, "optB88-vdW": -1.91, "BEEF-vdW": -1.77}, {"member": "R = 11-hydroxyundecyl", "rev-vdW-DF2": -0.82, "r²SCAN+rVV10": -0.72, "optB88-vdW": -0.76, "BEEF-vdW": -0.65}, {"member": "R = undec-10-enyl", "rev-vdW-DF2": -1.1, "r²SCAN+rVV10": -0.99, "optB88-vdW": -1.05, "BEEF-vdW": -0.93}, {"member": "R = undecyl", "r²SCAN+rVV10": -1.16, "optB88-vdW": -1.21, "BEEF-vdW": -1.08}, {"member": "R = 12,12,12-trifluorododecyl", "rev-vdW-DF2": -0.56, "r²SCAN+rVV10": -0.48, "optB88-vdW": -0.51, "BEEF-vdW": -0.38}, {"member": "R = biphenyl-4-yl", "rev-vdW-DF2": -1.52, "r²SCAN+rVV10": -1.47, "optB88-vdW": -1.46, "BEEF-vdW": -1.34}, {"member": "R = dodecyl", "rev-vdW-DF2": -1.33, "r²SCAN+rVV10": -1.24, "optB88-vdW": -1.28, "BEEF-vdW": -1.16}, {"member": "R = octadecyl", "rev-vdW-DF2": -1.35, "r²SCAN+rVV10": -1.25, "optB88-vdW": -1.31, "BEEF-vdW": -1.19}]}]}